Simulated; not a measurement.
{"formula": "Fr4HgP2", "space_group": "R-3m", "property": "band gap", "method": {"name": "HSE06, without phonons or spin–orbit coupling, but for the values that name the coupling", "program": "dft", "known_error": "In our tests on 27 semiconductors to which it gave under 1 eV, HSE06 missed the measured gap by 0.2 eV on average."}, "notes": ["The change that spin–orbit coupling makes to the gap is from HSE06 made self-consistent with it.", "Coordinates of k are in the reciprocal axes of the conventional cell.", "The remaining notes are on the crystal's structure and ground state.", "Nearly all the compounds of Fr from which the hull is built are copies of like elements' compounds, so a missing competing phase is likelier than usual."], "structure": {"cell": {"a": 6.241, "c": 28.419}, "sites": [["Fr", "6c", 0, 0, 0.2084], ["Fr", "6c", 0, 0, 0.3797], ["Hg", "3a", 0, 0, 0], ["P", "6c", 0, 0, 0.0842]], "relaxed_in": "r²SCAN+rVV10", "starting_structure": "a guess, made by putting other elements into another crystal's structure, with its cell estimated from like compounds, by learned potentials and a fit to DFT's volumes"}, "values": {"band_gap_eV": 0.96, "gap_type": "indirect", "valence_top_at": "zone-boundary point k = (0.5, 0, 0.5)", "conduction_bottom_at": "Γ", "least_direct_gap_eV": 1.33, "least_direct_gap_at": "Γ", "band_gap_with_spin_orbit_eV": 0.96, "least_direct_gap_with_spin_orbit_eV": 1.24}, "ground_state": {"method": "r²SCAN+rVV10", "program": "dft", "energy_above_hull_meV_per_atom": 0, "band_gap_eV": 0.55, "band_gap_with_spin_orbit_eV": 0.57, "magnetic_order": "none"}, "run_times": {"this_property": ["HSE06 single point with band energies (7 atoms, 49 k-points, bands at 2 k-points): 25 s on 32 vCPUs (Intel Xeon).", "HSE06 single point with band energies (7 atoms, 16 k-points, bands at 1 k-point): 14 s on 16 vCPUs (Intel Xeon).", "HSE06+SOC single point with band energies (7 atoms, 16 k-points, bands at 1 k-point): 8.5 min on 32 vCPUs (Intel Xeon).", "Together these used 4.8 vCPU-hours."]}}